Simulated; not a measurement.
{"material": "P6₃/mmc Ti₂GaN(0001) on P6₃/mmc CaIn₂P₂(0001)", "family": "metals on semiconductors and insulators", "design": {"substrate": "CaIn2P2", "film": "Ti2GaN", "fit": 1}, "method": "One abrupt interface between two stoichiometric slabs in vacuum, at 0 K, with the film strained to the substrate. Indices are on the axes of each space group's standard setting. Each crystal was relaxed beforehand in r²SCAN+rVV10 in VASP. The learned potential PET-MAD ranked its faces and endings, and with D3 chose the arrangement, and but for magnetic metals and some other magnets set the film's thinning and inner displacements and each slab's far face, which DFT holds as they are. r²SCAN+rVV10 in our DFT code (PAW, 480 eV, dipole correction) relaxed up to 6 Å on each side of the interface, and the same atoms of each slab alone, for up to three pairs of endings. The values are those of the pair with the highest work of separation less the cost of its two cuts, which is the potential's less what the bare slabs gain in DFT. Band edges are those of the unstrained bulk crystals in HSE06, plus any spin–orbit shift from r²SCAN in VASP, lined up by the atoms' potentials in each slab's middle, and followed to the interface along any field there.", "check_against_measurements": {"summary": "The barriers were compared with published measurements on 249 pairs, whatever face was measured and with a pair's two barriers related by its measured gap, and were 0.45 eV off for electrons and 0.53 for holes (root mean square), with the largest misses on wide gaps. Their differences between two substrates under one metal beat predicting none, though for electrons only narrowly without the gaps of over 5 eV, but those between two metals on one substrate didn't: they were 0.44 eV off against 0.38, though 70% of those measured at 0.2 eV or more had the right sign. The works were compared with those of 62 pairs, mostly from liquid drops on ceramics or glass and then raised by 28% (the median by which the solid metals' calculated surface energies exceed their liquids' measured surface tensions), and were 0.76 J/m² too high on average, most of all on nitrides, SiC and diamond, and their differences were worse than predicting none (1.04 against 0.54 J/m²). The dipole is unchecked. Where two metals' barriers were calculated to differ by 0.65 eV or more, the measured difference was typically a third of that, so a ranking of metals is the calculation's, and may not hold in real contacts. The 25 electron barriers that were calculated at 0.6 eV or less, with 1.5 eV or more for holes, were 0.5 eV too low on average. About a fifth of the library was added after this comparison: most of its magnets, ordered alloys and semimetals, every crystal of over 24 atoms, and those with Pr, Nd or a noble gas. Eleven electron barriers with those metals, seven of them Cr's, were then 0.77 eV off, or 0.43 without Cr on BN, which was 2.2 eV too low. Three more were stopped unfinished.", "properties": {"electron barrier": {"bar": "missed, with an error in a change of substrate of 0.63 eV, against a bar of 0.40 and 1.31 for predicting no change", "least_change_taken_as_resolved": "0.65 eV"}, "hole barrier": {"bar": "missed, with an error in a change of substrate of 0.80 eV, against a bar of 0.40 and 1.71 for predicting no change", "least_change_taken_as_resolved": "0.8 eV"}}, "failed": {"a barrier's change between two metals on one substrate": "an error of 0.44 eV, against a bar of 0.40 and 0.38 for predicting no change", "work of separation": "an error in a change of 1.04 J/m², against a bar of 0.45 and 0.54 for predicting no change"}}, "known_limit": "Against measurements of liquid metals on crystals with a gap, this method's works of separation did worse than predicting no change. They are those of ideal, clean faces, and can be many times the measured ones, above all on diamond, SiC and nitrides.", "warnings": ["Nothing tests how far the two crystals would react in time, or whether this interface could be grown. Other faces, endings or oxygen contents can give very different values."], "caution": "Some of these results are doubtful; see the notes after them.", "substrate": {"formula": "CaIn2P2", "space_group": "P6_3/mmc", "lattice_lengths_A": [4.036, 4.036, 17.422], "face": "(0001)", "cells_in_the_ending": 1, "outer_planes_before_relaxing": "In, P at 1.2 Å, Ca at 3.0 Å", "on_the_relaxed_bare_face": "each element's outermost atom lies at a depth of 0.0 Å for In, 1.6 Å for P and 3.6 Å for Ca", "hse06_gap_eV": 1.14, "r2scan_rvv10_gap_without_spin_orbit_coupling_eV": 0.86, "spin_orbit_coupling_included": true, "bare_ionisation_energy_eV": 4.52, "bare_electron_affinity_eV": 3.38}, "film": {"formula": "Ti2GaN", "space_group": "P6_3/mmc", "lattice_lengths_A": [2.993, 2.993, 13.243], "face": "(0001)", "cells_in_the_ending": 1, "outer_planes_before_relaxing": "Ti, N at 1.2 Å, Ti at 2.3 Å", "on_the_relaxed_bare_face": "each element's outermost atom lies at a depth of 0.0 Å for Ti, 1.1 Å for N and 4.4 Å for Ga", "note": "The lattice lengths are the unstrained crystal's, and the bare levels the strained film's.", "bare_work_function_eV": 4.89}, "fit": "7 cells of Ti₂GaN(0001) on 4 of CaIn₂P₂(0001), with [1-540] along [11-20], in 56.4 Å² and 116 atoms; the film is strained by +1.9% and +1.9% in the plane and −1.0% along its normal", "values": {"electron_barrier_eV": 1.2, "hole_barrier_eV": -0.06, "work_of_separation_J_per_m2": 2.73, "shortest_distance_across_A": 2.8, "interface_dipole_eV": 0.31}, "standard_errors": {"electron_barrier_eV": 0.2, "hole_barrier_eV": 0.2, "interface_dipole_eV": 0.2}, "definitions": {"electron_barrier_eV": "The substrate's conduction edge less the Fermi level.", "hole_barrier_eV": "The Fermi level less the substrate's valence edge.", "work_of_separation_J_per_m2": "The energy to part the interface into two relaxed slabs, with the film still strained.", "shortest_distance_across_A": "The shortest distance between an atom of the substrate and one of the film.", "interface_dipole_eV": "How far joining raises the film's levels against the substrate's, from where a common vacuum level puts them.", "standard_errors": "Rough allowances for tied endings, a field in a slab, charge in r²SCAN's bands or a semimetal's gap on the k-mesh. They aren't statistical, and leave out the method's own error."}, "search": ["the learned potential PET-MAD, with D3's dispersion, relaxed 32 placings of 2 pairs of endings, and has a work of separation of 3.06 J/m² for this one", "CaIn₂P₂ ends, before relaxing and in one cell of its face, in In, P at 1.2 Å, Ca at 3.0 Å", "Ti₂GaN ends, before relaxing and in one cell of its face, in Ti, N at 1.2 Å, Ti at 2.3 Å"], "other_endings": ["in the same DFT with Ti₂GaN ending in Ga, Ti at 2.2 Å, which ranks 0.69 J/m² behind: electron barrier 1.17 eV, hole barrier −0.02 eV, dipole −0.33 eV and work of separation 2.04 J/m², with a bare work function of 4.21 eV for Ti₂GaN and Ga–In nearest across (its joined cell's furthest atom, of Ga, moved 0.22 Å; less sure, for charge in r²SCAN's own bands, a negative barrier and states deep in a bare slab's gap)"], "bonding": "shortest distance across 2.80 Å (Ti–In, the film's atom first); contacts within 1.17 times their covalent radii and 0.7 Å of both atoms' shortest: Ti–In 21.3 per nm² at 2.80–3.34 Å", "structure": {"cell_A": [[8.071, 0.0, 0.0], [-4.036, 6.99, 0.0], [0.0, 0.0, 50.4]], "symbols": "In P Ca P In In P Ca P In In P Ca P In In P Ca P In In P Ca P In In P Ca P In In P Ca P In In P Ca P In In P Ca P In In P Ca P In In P Ca P In In P Ca P In Ga Ti N Ti Ga Ti N Ti Ga Ti N Ti Ga Ti N Ti Ga Ti N Ti Ga Ti N Ti Ga Ti N Ti Ga Ti N Ti Ga Ti N Ti Ga Ti N Ti Ga Ti N Ti Ga Ti N Ti Ga Ti N Ti Ga Ti N Ti", "substrate_atoms": 60, "positions_from_the_learned_potential_A": [[2.02, 1.16, 6.8], [0.0, 2.33, 8.06], [0.0, 0.0, 9.79], [2.02, 1.16, 11.61], [0.0, 2.33, 12.78], [0.0, 2.33, 15.56], [2.02, 1.16, 16.74], [0.0, 0.0, 18.53], [0.0, 2.33, 20.32], [2.02, 1.16, 21.49], [2.02, 1.16, 24.27], [0.0, 2.33, 25.45], [4.04, 6.96, 27.24], [1.94, 1.18, 29.0], [-0.15, 2.42, 30.24], [-0.0, 4.66, 6.8], [-2.02, 5.83, 8.06], [-2.02, 3.5, 9.79], [0.0, 4.66, 11.61], [-2.02, 5.82, 12.78], [-2.02, 5.82, 15.56], [0.0, 4.66, 16.74], [-2.02, 3.49, 18.53], [-2.02, 5.82, 20.32], [0.0, 4.66, 21.49], [0.0, 4.66, 24.27], [-2.02, 5.82, 25.45], [-1.99, 3.51, 27.24], [0.05, 4.72, 29.0], [-2.01, 5.82, 30.2], [6.05, 1.16, 6.8], [4.04, 2.33, 8.06], [4.04, 0.0, 9.79], [6.05, 1.16, 11.61], [4.04, 2.33, 12.78], [4.04, 2.33, 15.56], [6.05, 1.16, 16.74], [4.04, 0.0, 18.53], [4.04, 2.33, 20.32], [6.05, 1.16, 21.49], [6.05, 1.16, 24.27], [4.04, 2.33, 25.45], [4.0, 0.01, 27.24], [6.05, 1.16, 28.91], [4.03, 2.16, 30.24], [4.04, 4.66, 6.8], [2.02, 5.83, 8.06], [2.02, 3.5, 9.79], [4.04, 4.66, 11.61], [2.02, 5.82, 12.78], [2.02, 5.82, 15.56], [4.04, 4.66, 16.74], [2.02, 3.49, 18.53], [2.02, 5.82, 20.32], [4.04, 4.66, 21.49], [4.04, 4.66, 24.27], [2.02, 5.82, 25.45], [2.02, 3.49, 27.25], [4.06, 4.58, 29.0], [2.17, 5.91, 30.24], [1.47, 0.52, 43.6], [0.89, 2.19, 41.46], [2.62, 1.86, 40.32], [1.47, 0.52, 39.19], [0.9, 2.19, 37.07], [1.47, 0.51, 34.94], [2.65, 1.85, 33.85], [0.9, 2.18, 32.8], [-0.83, 2.51, 43.6], [-1.41, 4.18, 41.46], [0.31, 3.85, 40.32], [-0.84, 2.52, 39.19], [-1.41, 4.19, 37.07], [-0.86, 2.51, 34.93], [0.29, 3.83, 33.85], [-1.41, 4.18, 32.7], [2.63, 6.51, 43.6], [6.08, 1.19, 41.46], [-0.26, 0.86, 40.32], [2.62, 6.52, 39.19], [6.08, 1.19, 37.07], [2.62, 6.54, 34.93], [-0.27, 0.85, 33.8], [6.08, 1.18, 32.57], [4.93, 4.51, 43.6], [4.35, 6.18, 41.46], [-1.99, 5.85, 40.32], [4.92, 4.52, 39.19], [4.35, 6.19, 37.07], [4.93, 4.52, 34.94], [-1.99, 5.85, 33.84], [4.35, 6.17, 32.71], [4.36, 1.52, 43.6], [3.77, 3.18, 41.46], [5.5, 2.85, 40.32], [4.35, 1.52, 39.19], [3.78, 3.19, 37.07], [4.37, 1.51, 34.93], [5.51, 2.85, 33.8], [3.76, 3.2, 32.8], [-0.26, 5.51, 43.6], [3.2, 0.19, 41.46], [0.89, 6.85, 40.32], [-0.26, 5.52, 39.19], [3.2, 0.19, 37.07], [-0.28, 5.51, 34.95], [0.89, 6.86, 33.8], [3.19, 0.19, 32.7], [2.05, 3.51, 43.6], [1.47, 5.18, 41.46], [3.2, 4.85, 40.32], [2.04, 3.52, 39.19], [1.47, 5.19, 37.07], [2.04, 3.52, 34.97], [3.19, 4.88, 33.85], [1.46, 5.17, 32.81]], "relaxed_positions_A": [[2.02, 1.16, 6.8], [0.0, 2.33, 8.06], [0.0, 0.0, 9.79], [2.02, 1.16, 11.61], [0.0, 2.33, 12.78], [0.0, 2.33, 15.56], [2.02, 1.16, 16.74], [0.0, 0.0, 18.53], [0.0, 2.33, 20.32], [2.02, 1.16, 21.49], [2.02, 1.16, 24.27], [0.0, 2.33, 25.45], [4.02, 6.95, 27.23], [1.89, 1.18, 29.03], [-0.16, 2.44, 30.23], [-0.0, 4.66, 6.8], [-2.02, 5.83, 8.06], [-2.02, 3.5, 9.79], [0.0, 4.66, 11.61], [-2.02, 5.82, 12.78], [-2.02, 5.82, 15.56], [0.0, 4.66, 16.74], [-2.02, 3.49, 18.53], [-2.02, 5.82, 20.32], [0.0, 4.66, 21.49], [0.0, 4.66, 24.27], [-2.02, 5.82, 25.45], [-1.99, 3.52, 27.23], [0.04, 4.75, 29.03], [-2.02, 5.83, 30.26], [6.05, 1.16, 6.8], [4.04, 2.33, 8.06], [4.04, 0.0, 9.79], [6.05, 1.16, 11.61], [4.04, 2.33, 12.78], [4.04, 2.33, 15.56], [6.05, 1.16, 16.74], [4.04, 0.0, 18.53], [4.04, 2.33, 20.32], [6.05, 1.16, 21.49], [6.05, 1.16, 24.27], [4.04, 2.33, 25.45], [3.99, 0.03, 27.24], [6.04, 1.18, 28.93], [3.99, 2.16, 30.23], [4.04, 4.66, 6.8], [2.02, 5.83, 8.06], [2.02, 3.5, 9.79], [4.04, 4.66, 11.61], [2.02, 5.82, 12.78], [2.02, 5.82, 15.56], [4.04, 4.66, 16.74], [2.02, 3.49, 18.53], [2.02, 5.82, 20.32], [4.04, 4.66, 21.49], [4.04, 4.66, 24.27], [2.02, 5.82, 25.45], [2.01, 3.5, 27.26], [4.07, 4.58, 29.03], [2.17, 5.91, 30.23], [1.48, 0.5, 43.64], [0.9, 2.17, 41.5], [2.63, 1.84, 40.37], [1.47, 0.51, 39.24], [0.9, 2.17, 37.12], [1.48, 0.51, 34.99], [2.66, 1.85, 33.87], [0.95, 2.18, 32.8], [-0.83, 2.5, 43.64], [-1.41, 4.17, 41.5], [0.32, 3.84, 40.37], [-0.83, 2.5, 39.24], [-1.4, 4.17, 37.12], [-0.85, 2.5, 34.96], [0.31, 3.81, 33.87], [-1.41, 4.2, 32.74], [2.63, 6.49, 43.64], [6.09, 1.17, 41.5], [-0.26, 0.84, 40.37], [2.63, 6.5, 39.24], [6.09, 1.18, 37.12], [2.63, 6.53, 34.96], [-0.26, 0.85, 33.82], [6.08, 1.19, 32.61], [4.94, 4.49, 43.64], [4.36, 6.16, 41.5], [-1.99, 5.83, 40.37], [4.93, 4.5, 39.24], [4.36, 6.17, 37.12], [4.94, 4.51, 34.98], [-1.99, 5.84, 33.88], [4.36, 6.18, 32.74], [4.36, 1.5, 43.64], [3.78, 3.17, 41.5], [5.51, 2.84, 40.37], [4.36, 1.51, 39.24], [3.78, 3.17, 37.12], [4.39, 1.5, 34.96], [5.52, 2.85, 33.82], [3.76, 3.23, 32.81], [-0.25, 5.49, 43.64], [3.2, 0.17, 41.5], [0.9, 6.83, 40.37], [-0.26, 5.5, 39.24], [3.21, 0.18, 37.12], [-0.25, 5.5, 34.99], [0.9, 6.85, 33.82], [3.18, 0.18, 32.75], [2.06, 3.5, 43.64], [1.48, 5.16, 41.5], [3.2, 4.83, 40.37], [2.05, 3.5, 39.24], [1.48, 5.17, 37.12], [2.06, 3.51, 35.0], [3.19, 4.88, 33.87], [1.44, 5.15, 32.82]], "largest_force_eV_per_A": 0.015}, "notes_on_the_results": {"warnings": ["Alone, the slab of CaIn₂P₂ has states deep in its gap, as a face that isn't fully reconstructed does. Its bare levels, the dipole and the work may therefore be far from a real surface's, and so may the line-up where the crystals hardly bond.", "The Fermi level has reached r²SCAN's own valence band, whose carriers hold it back, so the barriers are less sure. The edges are read just behind the relaxed atoms.", "A negative barrier's size isn't reliable, since the edges were corrected after the charge had settled, and the k-mesh misses the band's extremum. It means that there is little or no barrier, and that the other is about the gap."]}, "run_times": ["structure search with the learned potential PET-MAD and D3 (116 atoms): 156 s on 16 vCPUs (Intel Xeon).", "r²SCAN+rVV10 potentials and edges of a bulk crystal in our DFT code (10 atoms): 14 s on 16 vCPUs (Intel Xeon).", "HSE06 band edges of a bulk crystal in our DFT code (10 atoms): 13 s on 16 vCPUs (Intel Xeon).", "r²SCAN+rVV10 relaxation of a slab in our DFT code, 5 runs (56 to 116 atoms): 37 to 175 s each on 16 vCPUs (AMD EPYC).", "r²SCAN+rVV10 single point of a slab in our DFT code, 2 runs (116 atoms): 323 to 494 s each on 60 vCPUs (AMD EPYC, Intel Xeon).", "r²SCAN+rVV10 single point of a slab in our DFT code, 3 runs (56 to 60 atoms): 38 to 181 s each on 16 vCPUs (AMD EPYC, Intel Xeon)."]}